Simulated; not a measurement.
{"formula": "CaNi2H6", "space_group": "P6/mmm", "property": "orbital make-up of the electronic states", "method": {"name": "r²SCAN, with Löwdin's projections of the states", "program": "our DFT code", "known_error": "In our tests on 61 crystals, our DFT code and VASP agreed within 0.05 eV on a centre and 1 point on a share nine times in ten, but another choice of orbitals often changes a share by 10 to 60% of itself, and typically moves a centre by 0.1 eV, or by 0.3 for an early metal's d and 0.7 for a metal's p."}, "notes": ["Our DFT code projects the states on free atoms' orbitals, made orthogonal by Löwdin's method, and our own script averages over energy, so counts and shares are approximate.", "A shell's centre is the mean energy of the middle 80% of its filled states, over all its element's atoms, and its marks are the means around their 10% and 90% points. Its count includes its share of the bonds, so a formally empty shell has one too.", "Energies are from the Fermi level, and states are counted down to −12 eV. A shell may have gaps between its marks, so its centre is a mean and needn't be a level. Weight in a distant band can pull a mark far out, and the centre too.", "Densities of states are of both spins, and are converged to about 5%, except beside narrow peaks and in dips. Those at the Fermi level are averaged over about 0.1 eV, so beside a steep edge they take in its tail.", "The rest of the states lies in shells that aren't named, such as most elements' outer s, or in no orbital, as between the atoms. Most metals' empty p shells aren't projected on, so their neighbours' counts and shares take in part of that weight.", "The empty d shell of Ca is projected on for the shares, and not for the counts.", "The d shell of Ca is wide enough to take in part of the neighbours' states, so its weight at the Fermi level can be too high."], "values": {"filled_shells": {"Ni 3d": {"electrons_per_atom": 8.9, "centre_eV": -2.06, "lower_mark_eV": -5.0, "upper_mark_eV": -0.5}, "H 1s": {"electrons_per_atom": 1.3, "centre_eV": -5.52, "lower_mark_eV": -8.3, "upper_mark_eV": -2.2}}, "states_at_the_fermi_level_per_eV_per_atom": 0.2, "mean_states_per_eV_per_atom_in_ranges_from_the_fermi_level": {"−1.5 to 0 eV": 0.61, "−0.3 to 0 eV": 0.31, "0 to 0.3 eV": 0.15, "0 to 1.5 eV": 0.094}, "shares_at_the_fermi_level_percent": {"Ni 3d": 64, "H 1s": 22, "Ca 3d": 12, "the rest": 3}, "states_at_the_fermi_level_per_eV_per_atom_of_its_element": {"Ca 3d": 0.2, "Ni 3d": 0.56, "H 1s": 0.063}}, "structure": {"cell": {"a": 4.413, "c": 4.227}, "sites": [["Ca", "1a", 0, 0, 0], ["Ni", "2d", "1/3", "2/3", 0.5], ["H", "6i", 0.5, 0, 0.2669]], "relaxed_in": "r²SCAN", "starting_structure": "a guess, made by putting other elements into another crystal's structure, and relaxing or resizing it with learned potentials"}, "ground_state": {"method": "r²SCAN", "program": "our DFT code", "energy_above_hull_meV_per_atom": 0, "magnetic_order": "none"}, "notes_on_the_results": {"notes": ["Within 1.5 eV of the Fermi level the density of states, per eV and atom and averaged over about 0.1 eV, is highest (1.38) at −1.45 eV. It stays above half of that from −1.63 to −1.27 eV, which reaches beyond those 1.5 eV. Within 1.5 eV of the Fermi level it is lowest (0.070) at the upper end of that range."]}, "run_times": {"this_property": ["Our DFT code, r²SCAN single point with density of states, 2 runs (9 atoms, 9×9×9 k-mesh, 4,624-point k-mesh for the density of states): 34 to 35 s each on 4 vCPUs (Intel Xeon).", "Of these, the runs added for the analysis of the shells (methods run: r²SCAN) used 2.3 vCPU-minutes.", "Of these, the runs added for the analysis of the Fermi level (methods run: r²SCAN) used 2.3 vCPU-minutes.", "A calculation may also rest on runs that weren't added for it."]}}